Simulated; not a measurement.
{"material": "F-43m BAs(100) on P4/nmm PrOBr(001)", "family": "junctions of semiconductors and insulators", "design": {"substrate": "PrOBr", "film": "BAs", "fit": 1}, "method": "One abrupt interface between two stoichiometric slabs in vacuum, at 0 K, with the film strained to the substrate. Indices are on the axes of each space group's standard setting. Each crystal was relaxed beforehand in r²SCAN+rVV10 in VASP. The learned potential PET-MAD ranked its faces and endings, and with D3 chose the arrangement, and but for magnetic metals and some other magnets set the film's thinning and inner displacements and each slab's far face, which DFT holds as they are. r²SCAN+rVV10 in our DFT code (PAW, 480 eV, dipole correction) relaxed up to 6 Å on each side of the interface, and the same atoms of each slab alone, for up to three pairs of endings. The values are those of the pair whose joined cell has the lowest energy in that DFT, once their unlike far faces are allowed for. The joined cells have the same atoms, and what one far face costs more than another is taken from single points of the same method, on slabs as wide as one repeat of the ending, which have those far faces, as the potential relaxed them, under the same top. Band edges are those of the unstrained bulk crystals in HSE06, plus any spin–orbit shift, lined up by the atoms' potentials in each slab's middle, and followed to the interface along any field there. The spin–orbit shifts of PrOBr and BAs are from r²SCAN in VASP. A bare slab's levels follow its field only until a band edge reaches the Fermi level, but the dipole follows it all the way, as the joined cell's levels do.", "check_against_measurements": {"summary": "The valence offsets were compared with published measurements on 103 pairs, whatever face was measured, and the conduction offsets on 40, many of them derived from measured gaps. They were 0.91 and 0.93 eV off (root mean square). Half of the valence offsets were within 0.38 eV, but 19 missed by over 1 eV, and the worst by 3.9 eV. Sorted afterwards, those with a face that is said to be made neutral by a partly filled plane, or with a warning of a field, did no better than predicting no change, and those with a gap of over 6 eV were about 1.2 eV off. The work and the dipole are unchecked. About a fifth of the library was added after this comparison: most of its magnets, ordered alloys and semimetals, every crystal of over 24 atoms, and those with Pr, Nd or a noble gas.", "properties": {"valence offset": {"bar": "missed, with a mean error in a change of 0.92 eV, against a bar of 0.35 and 1.76 for predicting no change", "least_change_taken_as_resolved": "0.95 eV"}, "conduction offset": {"bar": "missed, with a mean error in a change of 0.70 eV, against a bar of 0.35 and 1.42 for predicting no change", "least_change_taken_as_resolved": "0.95 eV"}}}, "known_limit": "Our DFT code often warns that a k-mesh, which is shifted off Γ, lacks the crystal's symmetry. For 107 bulk crystals with that warning, the HSE06 gaps were within 0.1 eV of VASP's. Its effect on the slabs is untested.", "warnings": ["The 4f electrons of Pr are held in the core, as for a trivalent atom, by pslibrary's PAW files with an added f projector that was set by agreement with VASP.", "In real PrOBr, 4f levels can lie inside this gap, which may then be narrower by over 1 eV, with a higher valence edge, and neither code has them.", "Nothing tests how far the two crystals would react in time, or whether this interface could be grown. Other faces, endings or oxygen contents can give very different values."], "caution": "Some of these results are doubtful; see the notes after them.", "substrate": {"formula": "PrOBr", "space_group": "P4/nmm", "lattice_lengths_A": null, "face": "(001)", "cells_in_the_ending": 1, "outer_planes_before_relaxing": "Br, Pr at 1.5 Å, O₂ at 2.7 Å", "on_the_relaxed_bare_face": "each element's outermost atom lies at a depth of 0.0 Å for Br, 1.6 Å for Pr and 2.8 Å for O", "hse06_gap_eV": 5.38, "r2scan_rvv10_gap_without_spin_orbit_coupling_eV": 4.8, "spin_orbit_coupling_included": true, "bare_ionisation_energy_eV": 7.69, "bare_electron_affinity_eV": 2.31}, "film": {"formula": "BAs", "space_group": "F-43m", "lattice_lengths_A": [4.78, 4.78, 4.78], "face": "(100)", "cells_in_the_ending": 4, "outer_planes_before_relaxing": "B₂, As₄ at 1.2 Å, B₄ at 2.4 Å", "on_the_relaxed_bare_face": "each element's outermost atom lies at a depth of 0.0 Å for B and 0.7 Å for As", "note": "The lattice lengths are the unstrained crystal's, and the bare levels the strained film's.", "hse06_gap_eV": 1.75, "r2scan_rvv10_gap_without_spin_orbit_coupling_eV": 1.34, "spin_orbit_coupling_included": true, "bare_ionisation_energy_eV": null, "bare_electron_affinity_eV": null}, "fit": null, "values": {"valence_offset_eV": 3.27, "conduction_offset_eV": -0.35, "work_of_separation_J_per_m2": null, "shortest_distance_across_A": 2.93, "interface_dipole_eV": null, "alignment": "straddling (type I), with the lower conduction edge in BAs and the higher valence edge in BAs"}, "standard_errors": {}, "definitions": {"valence_offset_eV": "The film's valence edge less the substrate's.", "conduction_offset_eV": "The film's conduction edge less the substrate's.", "work_of_separation_J_per_m2": "The energy to part the interface into two relaxed slabs, with the film still strained.", "shortest_distance_across_A": "The shortest distance between an atom of the substrate and one of the film.", "interface_dipole_eV": "How far joining raises the film's levels against the substrate's, from where a common vacuum level puts them."}, "search": ["PrOBr ends, before relaxing and in one cell of its face, in Br, Pr at 1.5 Å, O₂ at 2.7 Å", "BAs(100) is made neutral by a partly filled outer plane, and ends, before relaxing and in 4 cells of its face, in B₂, As₄ at 1.2 Å, B₄ at 2.4 Å", "the potential has no spin, and was given La in place of Pr"], "other_endings": null, "bonding": "shortest distance across 2.93 Å (B–Br, the film's atom first); contacts within 1.17 times their covalent radii and 0.7 Å of both atoms' shortest: none", "structure": {"cell_A": [[4.102, 8.205, 0.0], [-8.205, 4.102, 0.0], [0.0, 0.0, 60.48]], "symbols": "Br Pr O O Pr Br Br Pr O O Pr Br Br Pr O O Pr Br Br Pr O O Pr Br Br Pr O O Pr Br Br Pr O O Pr Br Br Pr O O Pr Br Br Pr O O Pr Br Br Pr O O Pr Br Br Pr O O Pr Br Br Pr O O Pr Br Br Pr O O Pr Br Br Pr O O Pr Br Br Pr O O Pr Br Br Pr O O Pr Br B B As As As As B B B B As As As As B B B B As As As As B B B B As As As As B B B B As As As As B B B B As As As As B B B B As As As As B B B B As As As As B B B B As As As As B B B B As As As As B B B B As As As As B B B B As As As As B B B B As As As As B B B B As As As As B B B B As As As As B B B B As As As As B B B B As As As As B B B B As As As As B B B B As As As As B B B B As As As As B B", "substrate_atoms": 90, "positions_from_the_learned_potential_A": [[-2.05, 4.1, 6.79], [-4.1, 6.15, 8.39], [-4.1, 4.1, 9.61], [-2.05, 6.15, 9.61], [-2.05, 4.1, 10.83], [-4.1, 6.15, 12.34], [-2.05, 4.1, 14.35], [-4.1, 6.15, 15.84], [-4.1, 4.1, 17.02], [-2.05, 6.15, 17.02], [-2.05, 4.1, 18.21], [-4.1, 6.15, 19.7], [-2.05, 4.1, 21.71], [-4.1, 6.15, 23.21], [-4.1, 4.1, 24.43], [-2.05, 6.15, 24.45], [-2.05, 4.08, 25.63], [-4.06, 6.06, 27.32], [-2.05, 8.21, 6.79], [-4.1, 10.25, 8.39], [-4.1, 8.21, 9.61], [-2.05, 10.26, 9.61], [-2.05, 8.21, 10.83], [-4.1, 10.26, 12.34], [-2.05, 8.2, 14.35], [-4.1, 10.26, 15.84], [-4.1, 8.2, 17.02], [-2.05, 10.26, 17.02], [-2.05, 8.2, 18.21], [-4.1, 10.26, 19.7], [-2.05, 8.2, 21.71], [-4.11, 10.25, 23.2], [-4.1, 8.2, 24.45], [-2.05, 10.26, 24.41], [-2.04, 8.23, 25.63], [-4.08, 10.24, 27.22], [-6.15, 4.1, 6.79], [0.0, 2.05, 8.39], [-8.2, 4.1, 9.61], [-6.15, 6.15, 9.61], [-6.15, 4.1, 10.83], [-0.0, 2.05, 12.34], [-6.15, 4.1, 14.35], [-0.0, 2.05, 15.84], [0.0, 0.0, 17.02], [-6.15, 6.15, 17.02], [-6.15, 4.1, 18.21], [-0.0, 2.05, 19.7], [-6.15, 4.1, 21.71], [0.01, 2.05, 23.2], [-8.2, 4.1, 24.42], [-6.14, 6.15, 24.45], [-6.15, 4.08, 25.63], [-0.02, 2.06, 27.22], [2.05, 4.1, 6.79], [0.0, 6.15, 8.39], [0.01, 4.1, 9.61], [2.06, 6.15, 9.61], [2.05, 4.1, 10.83], [-0.0, 6.15, 12.34], [2.05, 4.1, 14.35], [-0.0, 6.15, 15.84], [-0.0, 4.1, 17.02], [2.05, 6.15, 17.02], [2.05, 4.1, 18.21], [-0.0, 6.15, 19.7], [2.05, 4.1, 21.71], [-0.01, 6.16, 23.2], [0.01, 4.11, 24.44], [2.05, 6.15, 24.44], [2.05, 4.11, 25.63], [-0.04, 6.24, 27.27], [2.05, 8.21, 6.79], [-4.1, 2.05, 8.39], [0.01, 8.21, 9.61], [-2.05, 2.05, 9.61], [2.05, 8.21, 10.83], [-4.1, 2.05, 12.34], [2.05, 8.2, 14.35], [-4.1, 2.05, 15.84], [-0.0, 8.2, 17.02], [-2.05, 2.05, 17.02], [2.05, 8.2, 18.21], [-4.1, 2.05, 19.7], [2.05, 8.2, 21.71], [-4.1, 2.05, 23.18], [0.0, 8.21, 24.43], [-2.04, 2.05, 24.41], [2.05, 8.22, 25.62], [-4.1, 2.06, 27.23], [-0.53, 6.75, 53.59], [-3.61, 5.72, 53.69], [-2.09, 6.22, 52.58], [1.04, 7.26, 52.58], [-1.32, 3.06, 52.8], [-5.88, 8.38, 52.8], [1.6, 5.63, 51.42], [-1.55, 4.57, 51.42], [0.51, 8.9, 51.42], [-2.65, 7.85, 51.42], [0.0, 5.17, 50.24], [-3.09, 4.19, 50.16], [-1.05, 8.31, 50.25], [-4.11, 7.24, 50.16], [-4.63, 8.79, 48.97], [-1.55, 9.82, 48.98], [-3.6, 5.72, 48.95], [-0.52, 6.74, 49.03], [-4.11, 2.13, 47.77], [-3.09, 9.31, 47.77], [1.01, 7.26, 47.77], [-2.06, 6.23, 47.77], [-2.58, 7.77, 46.55], [0.5, 8.79, 46.55], [-1.55, 4.69, 46.55], [1.53, 5.72, 46.55], [-4.11, 7.26, 45.32], [-1.04, 8.28, 45.32], [-3.09, 4.18, 45.32], [-0.01, 5.2, 45.32], [-0.53, 6.74, 44.1], [-3.6, 5.72, 44.1], [-1.55, 9.82, 44.1], [-4.63, 8.79, 44.1], [-2.06, 6.23, 42.88], [1.01, 7.26, 42.88], [-3.09, 9.31, 42.88], [-4.11, 2.13, 42.88], [1.53, 5.72, 41.66], [-1.55, 4.69, 41.66], [0.5, 8.79, 41.66], [-2.58, 7.77, 41.66], [-0.01, 5.2, 40.44], [-3.09, 4.18, 40.44], [-1.04, 8.28, 40.44], [-4.11, 7.26, 40.44], [-4.63, 8.79, 39.22], [-1.55, 9.82, 39.22], [-3.6, 5.72, 39.22], [-0.53, 6.74, 39.22], [-4.11, 2.13, 37.99], [-3.09, 9.31, 37.99], [1.01, 7.26, 37.99], [-2.06, 6.23, 37.99], [-2.58, 7.77, 36.77], [0.5, 8.79, 36.77], [-1.55, 4.69, 36.77], [1.53, 5.72, 36.77], [-4.11, 7.26, 35.55], [-1.04, 8.28, 35.55], [-3.09, 4.18, 35.55], [-0.01, 5.2, 35.55], [-0.53, 6.74, 34.33], [-3.6, 5.72, 34.33], [-1.56, 9.82, 34.33], [-4.6, 8.8, 34.35], [-2.06, 6.23, 33.07], [1.01, 7.26, 33.12], [-3.07, 9.31, 33.08], [-4.12, 2.13, 33.14], [1.54, 5.66, 31.97], [-1.57, 4.7, 31.83], [0.48, 8.82, 31.89], [-2.56, 7.76, 31.83], [0.08, 5.06, 30.68], [-3.09, 4.09, 30.58], [-1.04, 8.37, 30.57], [-4.21, 7.4, 30.67], [1.82, 7.48, 29.99], [0.23, 6.93, 29.9], [-6.69, 4.7, 53.59], [2.55, 7.78, 53.69], [-0.03, 0.06, 52.58], [-5.12, 5.21, 52.58], [-3.37, 9.21, 52.8], [-3.82, 2.22, 52.8], [-4.55, 3.58, 51.42], [-3.6, 10.73, 51.42], [-5.64, 6.85, 51.42], [-0.6, 1.7, 51.42], [-6.15, 3.12, 50.24], [3.06, 6.24, 50.16], [1.0, 2.16, 50.25], [-2.06, 1.09, 50.16], [-2.58, 2.64, 48.97], [0.5, 3.66, 48.98], [2.55, 7.77, 48.95], [-6.68, 4.69, 49.03], [2.04, 4.18, 47.77], [-1.04, 3.15, 47.77], [-5.14, 5.2, 47.77], [-0.01, 0.08, 47.77], [-0.53, 1.62, 46.55], [-5.65, 6.74, 46.55], [-3.6, 10.85, 46.55], [-4.63, 3.67, 46.55], [-2.06, 1.1, 45.32], [1.01, 2.13, 45.32], [3.06, 6.23, 45.32], [-6.17, 3.15, 45.32], [-6.68, 4.69, 44.1], [2.55, 7.77, 44.1], [0.5, 3.67, 44.1], [-2.58, 2.64, 44.1], [-0.01, 0.08, 42.88], [-5.14, 5.2, 42.88], [-1.04, 3.15, 42.88], [2.04, 4.18, 42.88], [-4.63, 3.67, 41.66], [-3.6, 10.85, 41.66], [-5.65, 6.74, 41.66], [-0.53, 1.62, 41.66], [-6.17, 3.15, 40.44], [3.06, 6.23, 40.44], [1.01, 2.13, 40.44], [-2.06, 1.1, 40.44], [-2.58, 2.64, 39.22], [0.5, 3.67, 39.22], [2.55, 7.77, 39.22], [-6.68, 4.69, 39.22], [2.04, 4.18, 37.99], [-1.04, 3.15, 37.99], [-5.14, 5.2, 37.99], [-0.01, 0.08, 37.99], [-0.53, 1.62, 36.77], [-5.65, 6.74, 36.77], [-3.6, 10.85, 36.77], [-4.63, 3.67, 36.77], [-2.06, 1.1, 35.55], [1.01, 2.13, 35.55], [3.06, 6.23, 35.55], [-6.17, 3.15, 35.55], [-6.68, 4.69, 34.32], [2.55, 7.77, 34.33], [0.47, 3.66, 34.35], [-2.58, 2.64, 34.33], [-0.01, 0.08, 33.08], [-5.13, 5.2, 33.12], [-1.06, 3.15, 33.08], [2.04, 4.18, 33.22], [-4.61, 3.64, 31.89], [-3.59, 10.86, 31.84], [-5.67, 6.8, 31.97], [-0.54, 1.6, 31.84], [-6.11, 3.08, 30.58], [-5.13, 10.17, 30.67], [1.0, 2.29, 30.67], [-2.12, 1.18, 30.59], [-4.35, 5.54, 29.84], [-5.94, 4.99, 29.99]], "relaxed_positions_A": [[-2.05, 4.1, 6.79], [-4.1, 6.15, 8.39], [-4.1, 4.1, 9.61], [-2.05, 6.15, 9.61], [-2.05, 4.1, 10.83], [-4.1, 6.15, 12.34], [-2.05, 4.1, 14.35], [-4.1, 6.15, 15.84], [-4.1, 4.1, 17.02], [-2.05, 6.15, 17.02], [-2.05, 4.1, 18.21], [-4.1, 6.15, 19.7], [-2.05, 4.1, 21.71], [-4.1, 6.15, 23.2], [-4.1, 4.1, 24.39], [-2.05, 6.15, 24.39], [-2.06, 4.09, 25.57], [-4.06, 6.13, 27.14], [-2.05, 8.21, 6.79], [-4.1, 10.25, 8.39], [-4.1, 8.21, 9.61], [-2.05, 10.26, 9.61], [-2.05, 8.21, 10.83], [-4.1, 10.26, 12.34], [-2.05, 8.2, 14.35], [-4.1, 10.26, 15.84], [-4.1, 8.2, 17.02], [-2.05, 10.26, 17.02], [-2.05, 8.2, 18.21], [-4.1, 10.26, 19.7], [-2.05, 8.2, 21.71], [-4.11, 10.26, 23.2], [-4.11, 8.2, 24.4], [-2.05, 10.26, 24.38], [-2.04, 8.22, 25.57], [-4.08, 10.25, 27.16], [-6.15, 4.1, 6.79], [0.0, 2.05, 8.39], [-8.2, 4.1, 9.61], [-6.15, 6.15, 9.61], [-6.15, 4.1, 10.83], [0.0, 2.05, 12.34], [-6.15, 4.1, 14.35], [0.0, 2.05, 15.84], [0.0, 0.0, 17.02], [-6.15, 6.15, 17.02], [-6.15, 4.1, 18.21], [0.0, 2.05, 19.7], [-6.15, 4.1, 21.71], [0.01, 2.05, 23.2], [-8.2, 4.1, 24.39], [-6.15, 6.15, 24.4], [-6.15, 4.09, 25.58], [-0.02, 2.05, 27.16], [2.05, 4.1, 6.79], [0.0, 6.15, 8.39], [0.01, 4.1, 9.61], [2.06, 6.15, 9.61], [2.05, 4.1, 10.83], [0.0, 6.15, 12.34], [2.05, 4.1, 14.35], [0.0, 6.15, 15.84], [0.0, 4.1, 17.02], [2.05, 6.15, 17.02], [2.05, 4.1, 18.21], [0.0, 6.15, 19.7], [2.05, 4.1, 21.71], [-0.0, 6.15, 23.2], [0.0, 4.1, 24.4], [2.05, 6.15, 24.4], [2.05, 4.1, 25.58], [-0.04, 6.18, 27.13], [2.05, 8.21, 6.79], [-4.1, 2.05, 8.39], [0.01, 8.21, 9.61], [-2.05, 2.05, 9.61], [2.05, 8.21, 10.83], [-4.1, 2.05, 12.34], [2.05, 8.2, 14.35], [-4.1, 2.05, 15.84], [0.0, 8.2, 17.02], [-2.05, 2.05, 17.02], [2.05, 8.2, 18.21], [-4.1, 2.05, 19.7], [2.05, 8.2, 21.71], [-4.1, 2.05, 23.19], [0.0, 8.21, 24.38], [-2.05, 2.05, 24.38], [2.05, 8.22, 25.58], [-4.1, 2.05, 27.16], [-0.53, 6.76, 53.66], [-3.61, 5.73, 53.76], [-2.09, 6.22, 52.66], [1.03, 7.26, 52.66], [-1.32, 3.06, 52.87], [-5.88, 8.38, 52.87], [1.6, 5.63, 51.49], [-1.55, 4.57, 51.49], [0.51, 8.91, 51.49], [-2.65, 7.85, 51.49], [-0.0, 5.18, 50.32], [-3.09, 4.2, 50.23], [-1.05, 8.32, 50.32], [-4.11, 7.24, 50.24], [-4.63, 8.79, 49.04], [-1.55, 9.82, 49.05], [-3.6, 5.72, 49.03], [-0.53, 6.74, 49.1], [-4.12, 2.13, 47.84], [-3.09, 9.31, 47.84], [1.01, 7.26, 47.84], [-2.07, 6.23, 47.84], [-2.58, 7.77, 46.62], [0.5, 8.8, 46.62], [-1.55, 4.69, 46.62], [1.52, 5.72, 46.62], [-4.12, 7.26, 45.4], [-1.04, 8.28, 45.4], [-3.09, 4.18, 45.4], [-0.01, 5.21, 45.4], [-0.53, 6.75, 44.17], [-3.6, 5.72, 44.17], [-1.55, 9.82, 44.17], [-4.63, 8.8, 44.17], [-2.07, 6.23, 42.95], [1.01, 7.26, 42.95], [-3.09, 9.31, 42.95], [-4.12, 2.13, 42.95], [1.52, 5.72, 41.73], [-1.55, 4.69, 41.73], [0.5, 8.8, 41.73], [-2.58, 7.77, 41.73], [-0.01, 5.21, 40.51], [-3.09, 4.18, 40.51], [-1.04, 8.28, 40.51], [-4.12, 7.26, 40.51], [-4.63, 8.8, 39.29], [-1.55, 9.82, 39.29], [-3.6, 5.72, 39.29], [-0.53, 6.75, 39.29], [-4.12, 2.13, 38.07], [-3.09, 9.31, 38.07], [1.01, 7.26, 38.07], [-2.07, 6.23, 38.07], [-2.58, 7.77, 36.84], [0.5, 8.8, 36.84], [-1.55, 4.69, 36.84], [1.52, 5.72, 36.84], [-4.12, 7.26, 35.62], [-1.04, 8.28, 35.62], [-3.09, 4.18, 35.62], [-0.01, 5.21, 35.62], [-0.54, 6.74, 34.4], [-3.6, 5.72, 34.4], [-1.56, 9.82, 34.4], [-4.61, 8.8, 34.41], [-2.07, 6.23, 33.15], [1.01, 7.26, 33.21], [-3.08, 9.31, 33.16], [-4.12, 2.13, 33.21], [1.53, 5.69, 32.04], [-1.56, 4.7, 31.9], [0.49, 8.8, 31.99], [-2.57, 7.77, 31.9], [0.06, 5.09, 30.74], [-3.09, 4.1, 30.68], [-1.04, 8.36, 30.68], [-4.19, 7.37, 30.73], [1.8, 7.49, 30.03], [0.24, 6.96, 30.0], [-6.69, 4.7, 53.66], [2.55, 7.78, 53.76], [-0.04, 0.07, 52.66], [-5.12, 5.21, 52.66], [-3.37, 9.21, 52.87], [-3.83, 2.23, 52.87], [-4.55, 3.58, 51.49], [-3.61, 10.73, 51.49], [-5.64, 6.86, 51.49], [-0.6, 1.7, 51.49], [-6.15, 3.12, 50.32], [3.06, 6.25, 50.23], [1.0, 2.16, 50.32], [-2.06, 1.09, 50.24], [-2.58, 2.64, 49.04], [0.5, 3.67, 49.05], [2.55, 7.77, 49.03], [-6.68, 4.69, 49.1], [2.04, 4.18, 47.84], [-1.04, 3.16, 47.84], [-5.14, 5.21, 47.84], [-0.01, 0.08, 47.84], [-0.53, 1.62, 46.62], [-5.66, 6.75, 46.62], [-3.6, 10.85, 46.62], [-4.63, 3.67, 46.62], [-2.07, 1.1, 45.4], [1.01, 2.13, 45.4], [3.06, 6.23, 45.4], [-6.17, 3.16, 45.4], [-6.68, 4.69, 44.17], [2.55, 7.77, 44.17], [0.5, 3.67, 44.17], [-2.58, 2.64, 44.17], [-0.01, 0.08, 42.95], [-5.14, 5.21, 42.95], [-1.04, 3.16, 42.95], [2.04, 4.18, 42.95], [-4.63, 3.67, 41.73], [-3.6, 10.85, 41.73], [-5.66, 6.75, 41.73], [-0.53, 1.62, 41.73], [-6.17, 3.16, 40.51], [3.06, 6.23, 40.51], [1.01, 2.13, 40.51], [-2.07, 1.1, 40.51], [-2.58, 2.64, 39.29], [0.5, 3.67, 39.29], [2.55, 7.77, 39.29], [-6.68, 4.69, 39.29], [2.04, 4.18, 38.07], [-1.04, 3.16, 38.07], [-5.14, 5.21, 38.07], [-0.01, 0.08, 38.07], [-0.53, 1.62, 36.84], [-5.66, 6.75, 36.84], [-3.6, 10.85, 36.84], [-4.63, 3.67, 36.84], [-2.07, 1.1, 35.62], [1.01, 2.13, 35.62], [3.06, 6.23, 35.62], [-6.17, 3.16, 35.62], [-6.69, 4.69, 34.4], [2.56, 7.77, 34.4], [0.48, 3.66, 34.41], [-2.57, 2.64, 34.4], [-0.01, 0.08, 33.15], [-5.14, 5.2, 33.21], [-1.05, 3.15, 33.16], [2.04, 4.18, 33.26], [-4.62, 3.66, 31.99], [-3.6, 10.85, 31.9], [-5.66, 6.77, 32.04], [-0.53, 1.61, 31.9], [-6.12, 3.1, 30.69], [-5.14, 10.21, 30.74], [1.01, 2.26, 30.74], [-2.11, 1.16, 30.69], [-4.37, 5.51, 29.99], [-5.93, 4.98, 30.03]], "largest_force_eV_per_A": 0.049}, "notes_on_the_results": {"warnings": ["The slab of BAs carries a field, by which its levels are put 0.17 eV higher at the interface than in its middle. The values are less sure for that.", "Alone, the slab of BAs has states deep in its gap, as a face that isn't fully reconstructed does. Its bare levels, the dipole and the work may therefore be far from a real surface's, and so may the line-up where the crystals hardly bond.", "The joined cell has next to no gap in r²SCAN, so the offsets depend on how the states there are filled.", "The comparison with measurements ranked the pairs of endings by their works of separation less the learned potential's costs of cutting their faces, and wasn't repeated with this ranking."], "why_null": "Values of bare_ionisation_energy_eV, bare_electron_affinity_eV, work_of_separation_J_per_m2, interface_dipole_eV, other_endings, lattice_lengths_A and fit that aren't known to be sound are left out."}, "run_times": ["structure search with the learned potential PET-MAD and D3 (250 atoms): 736 s on 16 vCPUs (AMD EPYC).", "r²SCAN+rVV10 potentials and edges of a bulk crystal in our DFT code, 2 runs (2 to 6 atoms): 4 to 11 s each on 16 vCPUs (AMD EPYC).", "HSE06 band edges of a bulk crystal in our DFT code (6 atoms): 23 s on 16 vCPUs (AMD EPYC).", "HSE06 band edges of a bulk crystal in our DFT code (2 atoms): 8 s on 16 vCPUs (Intel Xeon).", "r²SCAN+rVV10 relaxation of a slab in our DFT code, 5 runs (90 to 250 atoms): 128 to 2,145 s each on 16 vCPUs (Intel Xeon).", "r²SCAN+rVV10 single point of a slab in our DFT code, 5 runs (90 to 250 atoms): 44 to 331 s each on 16 vCPUs (Intel Xeon).", "r²SCAN+rVV10 single points of two or three slabs that differ in their far faces, for the ranking, in our DFT code (80 to 88 atoms): 145 s on 16 vCPUs (Intel Xeon).", "HSE06 band edges of PrOBr, at listed points and over the zone, in our DFT code (6 atoms): 13 s on 16 vCPUs (AMD EPYC).", "HSE06 band edges of BAs, at listed points and over the zone, in our DFT code (2 atoms): 9 s on 16 vCPUs (AMD EPYC)."]}